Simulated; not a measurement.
{"formula": "Cs2PoF6", "space_group": "P-3m1", "property": "band gap", "method": {"name": "HSE06, without phonons or spin–orbit coupling, but for the values that name the coupling", "program": "dft", "known_error": "We have no test against measurement on compounds of Po or At, and in our tests on 56 of Tl, Pb or Bi, HSE06 without spin–orbit coupling missed the measured gap by 0.5 eV on average, and was usually too wide."}, "notes": ["The change that spin–orbit coupling makes to the gap is from HSE06 made self-consistent with it.", "In our tests on 16 gaps under 4 eV, HSE06 with the coupling was 0.2 eV narrower than measured on average, and it can be 1 eV narrower in an ionic crystal.", "The remaining notes are on the crystal's structure and ground state.", "Nearly all the compounds of Po from which the hull is built are copies of like elements' compounds, so a missing competing phase is likelier than usual."], "structure": {"cell": {"a": 6.562, "c": 4.989}, "sites": [["Cs", "2d", "1/3", "2/3", 0.2981], ["Po", "1a", 0, 0, 0], ["F", "6i", 0.1596, 0.8404, 0.7694]], "relaxed_in": "r²SCAN", "starting_structure": "a guess, made by putting other elements into another crystal's structure, with its cell estimated from like compounds, by learned potentials and a fit to DFT's volumes"}, "values": {"band_gap_eV": 6.02, "gap_type": "indirect", "valence_top_at": "K", "conduction_bottom_at": "A", "least_direct_gap_eV": 6.09, "least_direct_gap_at": "A", "band_gap_with_spin_orbit_eV": 4.87, "least_direct_gap_with_spin_orbit_eV": 4.93}, "ground_state": {"method": "r²SCAN", "program": "dft", "energy_above_hull_meV_per_atom": 0, "band_gap_eV": 5.11, "band_gap_with_spin_orbit_eV": 4.0, "magnetic_order": "none"}, "run_times": {"this_property": ["HSE06 single point with band energies (9 atoms, 36 k-points, bands at 3 k-points): 30 s on 16 vCPUs (Intel Xeon).", "HSE06 single point (9 atoms, 36 k-points): 6 s on 16 vCPUs (Intel Xeon).", "HSE06+SOC single point (9 atoms, 36 k-points): 1.8 min on 16 vCPUs (Intel Xeon).", "Together these used 38 vCPU-minutes."]}}